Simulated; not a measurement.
{"property": "nucleation of a metal on a surface: a small cluster, flat against heaped", "metal": "Au", "atoms": 3, "substrate": "TiN(111), with a full layer of F in the places of the next N", "series": ["Au clusters on TiN(111), with a full layer of F in the places of the next N, by the number of atoms", "Clusters of 3 atoms on TiN(111), with a full layer of F in the places of the next N, by the metal", "Clusters of 3 Au atoms, by the substrate"], "slab": "The slab was cut from the bulk crystal, with 7 atomic layers, of which 4 are Ti. The lowest 3 are held at the bulk's places. A held layer of O covers its back. Its cell has 108 atoms. The full, ordered layer is an idealised ending.", "method": "Plane-wave PAW DFT, with a dipole correction, a 3×3 k-mesh and 0.15 eV of Gaussian smearing, from which the energies are extrapolated to none. r²SCAN+rVV10 (cutoff 570 eV) chose the structures. RPBE (510 eV) and PBEsol (510 eV) relaxed those again wherever they give a value, with no wider search. All are on r²SCAN+rVV10's lattice. In the DFT code each final energy had a search for lower electronic states with collinear spins, which doesn't try every magnetic order. There is no spin–orbit, zero-point or thermal term, and no vibrations were calculated. The free atom is in each method's lowest state, which needn't be the real atom's.", "search": "The learned potentials PET-MAD-S v1.6.0 and PET-OMat-S v1.0.0 (with D3) and a third one relaxed 390 random, grown and altered starts, and any that split or came within 4.3 Å of its periodic image was dropped. r²SCAN+rVV10 at 450 eV on a 2×2 k-mesh shifted off Γ began to relax 18 of their low structures, and went on with 9, of which 5 had the full settings. A potential also chose some of the relaxations' steps, but every structure here ends on DFT's own forces (at most 0.06 eV/Å, or 0.08 in the other relaxed methods).", "definitions": "A cluster is heaped if an atom sits on top of others, or stands over 1.2 Å above one and clearly further from the slab, so an upright one counts. Any other is called flat, and can be tilted, puckered or even three-dimensional. Either may be a saddle. One under which a bond of the slab has parted counts apart, as reacted. Reactions, alloying and defects weren't searched for. But for their difference, the energies are of the lower of flat and heaped, and a positive binding is a gain.", "known_errors": "This method missed our own marks against measurements. In r²SCAN+rVV10, dimers' binding on metals had a median error of 47% (0.09 eV; always guessing the measured median gives 34%), too strong in 6 of 14, with the right sign in 10 of 11 changes over 0.1 eV. Lone atoms' binding, nearly all on metals, had a median error of 26% (0.53 eV; always guessing the measured median gives 15%), too strong in 21 of 26, with the right sign in 48 of 62 changes over 0.1 eV. Whether the flat cluster of six is the lower gave the observed wetting in 50 of 59 pairs, and wrongly said 'wets' in 9 and 'does not wet' in 0, while guessing that metals alone are wetted gets 50. No nitride, silica or passivated face was among these. A search of twice the effort from another seed, on 25 random pairs of this sort, ended over 0.1 eV lower for 8 of 129 structures and as much higher for 1 (by at most 1.2 eV, or 11% of that one's binding against free atoms). It found 6 forms that the first hadn't, and missed 3. With a denser mesh (and a metal one layer thicker) or a wider sheet, the binding per atom of 12 clusters of four against free atoms moved by at most 0.09 eV (2%). Heaped less flat moved by at most 0.11 eV (10% of its mean size), but for one case whose new search missed the lowest heap, by 2.0 eV.", "doubts": ["Some of these results are doubtful; see the notes after them."], "energies_eV": {"heaped less flat, for the whole cluster (positive if flat is lower)": {"r²SCAN+rVV10": 0.28, "RPBE": 0.28, "PBEsol": 0.18}, "binding per atom, against lone adatoms": {"r²SCAN+rVV10": 1.12, "RPBE": 1.05, "PBEsol": 1.21}, "binding of the last atom, against a lone adatom": {"r²SCAN+rVV10": 1.41, "RPBE": 1.18, "PBEsol": 1.43}, "energy per atom over the bulk metal": {"r²SCAN+rVV10": 2.18, "RPBE": 1.34, "PBEsol": 2.19}, "binding per atom, against free atoms": {"r²SCAN+rVV10": 1.64, "RPBE": 1.12, "PBEsol": 1.54}}, "agreement_on_the_sign": {"heaped less flat, for the whole cluster (positive if flat is lower)": "all 3 methods agree", "binding per atom, against lone adatoms": "all 3 methods agree"}, "reacted_over_the_lowest_intact_in_r²SCAN+rVV10_eV": -0.15, "structures_in_r²SCAN+rVV10": {"surface_cell_ang": [[10.35, 0.0], [-5.17, 8.96]], "flat": {"shape": "a line", "raised_atoms": 0, "distances_between_neighbours_ang": [2.53, 2.53], "each_atom's_nearest_in_the_slab_ang": ["F 3.06, F 3.14", "F 3.04, F 3.21", "F 2.97, F 3.15, F 3.21"], "heights_over_the_clean_slab's_highest_atom_but_H_ang": [2.64, 2.66, 2.5], "largest_move_of_a_slab_atom_but_H_ang": 0.09, "bader_charge_e": -0.4, "atoms'_Hirshfeld_moments_muB": [0.0, 0.1, 0.1], "moment_of_the_cell_muB": 0.3, "work_function_eV": 6.1, "binding_within_the_cluster_lifted_off_and_frozen_eV": 3.87, "binding_of_that_frozen_cluster_to_the_slab_eV": 1.04, "distance_to_its_periodic_image_ang": 5.5, "atoms_from_its_middle_ang": ["Au 0.02 0.07 0.04", "Au -2.48 0.47 0.06", "Au 2.47 -0.54 -0.10"], "nearest_slab_atoms_ang": ["F 4.03 -0.63 -2.63", "F -3.83 0.87 -2.63", "F -1.22 -0.67 -2.66", "F 1.37 0.92 -2.67", "F 1.35 -2.18 -2.63"]}, "heaped": {"shape": "planar", "raised_atoms": 1, "distances_between_neighbours_ang": [2.52, 2.68, 2.68], "each_atom's_nearest_in_the_slab_ang": ["F 2.37", "F 3.28", "F 4.89"], "heights_over_the_clean_slab's_highest_atom_but_H_ang": [2.28, 2.79, 4.69], "largest_move_of_a_slab_atom_but_H_ang": 0.06, "bader_charge_e": 0.05, "atoms'_Hirshfeld_moments_muB": [0.1, 0.5, 0.2], "moment_of_the_cell_muB": 1.0, "work_function_eV": 4.52, "binding_within_the_cluster_lifted_off_and_frozen_eV": 3.98, "binding_of_that_frozen_cluster_to_the_slab_eV": 0.65, "distance_to_its_periodic_image_ang": 7.7, "atoms_from_its_middle_ang": ["Au 0.58 0.97 -0.97", "Au -0.79 -1.28 -0.46", "Au 0.21 0.32 1.44"], "nearest_slab_atoms_ang": ["F 0.99 1.69 -3.20", "F 1.01 -1.28 -3.26", "F -1.61 0.22 -3.28", "F -1.61 -2.80 -3.25"]}, "reacted": {"shape": "planar", "distances_between_neighbours_ang": [2.59, 2.65, 2.66], "each_atom's_nearest_in_the_slab_ang": ["F 3.92", "F 2.52, Ti 2.53, Ti 2.81, F 2.87", "F 3.84"], "heights_over_the_clean_slab's_highest_atom_but_H_ang": [3.37, 1.03, 3.3], "slab_bonds_parted": {"F–Ti": 2}, "largest_move_of_a_slab_atom_but_H_ang": 1.82, "bader_charge_e": -0.61, "atoms'_Hirshfeld_moments_muB": [0.3, 0.0, 0.3], "moment_of_the_cell_muB": 0.8, "work_function_eV": 4.85, "distance_to_its_periodic_image_ang": 8.2, "atoms_from_its_middle_ang": ["Au -0.03 1.27 0.80", "Au 0.13 0.05 -1.54", "Au -0.10 -1.32 0.73"], "nearest_slab_atoms_ang": ["F 2.47 -0.31 -2.43", "Ti -1.04 0.00 -3.78", "Ti 1.53 1.30 -3.62", "F -2.06 1.57 -2.60", "F -2.02 -1.59 -2.61", "Ti 1.46 -1.45 -3.73", "F 0.70 3.03 -2.62", "F 0.68 -3.08 -2.58"]}}, "lone_adatom": {"binding_against_the_free_atom_eV": {"r²SCAN+rVV10": 0.52, "RPBE": 0.06, "PBEsol": 0.33}, "in_r²SCAN+rVV10": {"each_atom's_nearest_in_the_slab_ang": ["Ti 2.65, F 2.74, F 2.74, F 2.74"], "heights_over_the_clean_slab's_highest_atom_but_H_ang": [1.76], "largest_move_of_a_slab_atom_but_H_ang": 0.36, "bader_charge_e": -0.42, "atoms'_Hirshfeld_moments_muB": [0.0], "moment_of_the_cell_muB": 0.5, "work_function_eV": 5.12}}, "free_atom's_unpaired_electrons": {"r²SCAN+rVV10": 1.0, "RPBE": 1.0, "PBEsol": 1.0}, "bulk_metal_cohesive_energy_eV": {"r²SCAN+rVV10": 3.82, "RPBE": 2.46, "PBEsol": 3.73}, "clean_slab_in_r²SCAN+rVV10": {"work_function_eV": 4.28}, "other_runs": "Those of the lone adatom, the clean slab and the other references are in this pair's record of two atoms, and each smaller cluster's in its own.", "notes_on_the_results": {"doubts": ["The lone adatom is only metastable. A separate search found one that stretches or opens a bond of the surface, and is more strongly bound by 0.71 eV in r²SCAN+rVV10 (58% of its binding).", "With 3 Au a reacted structure lies lower in r²SCAN+rVV10, so the intact ones that the energies use are only metastable."]}, "run_times": ["relaxations with a learned potential, and not DFT, 4 runs (111 atoms): 1 to 10 s each on one shared H100.", "search for a cluster's structures on the learned potential PET-MAD-S v1.6.0 (111 atoms): 497 s on 8 vCPUs (AMD EPYC).", "search for a cluster's structures on the learned potential PET-OMat-S v1.0.0 (111 atoms): 475 s on 8 vCPUs (AMD EPYC).", "r²SCAN+rVV10 points of a first look at a cluster, in the DFT code, 6 runs (111 atoms): 112 to 356 s each on 8 vCPUs (AMD EPYC, AMD EPYC 9755, Intel Xeon).", "r²SCAN+rVV10 points of a first look at a cluster (first steps chosen on PET-MAD-S v1.6.0, corrected to them), in the DFT code, 6 runs (111 atoms): 119 to 313 s each on 8 vCPUs (AMD EPYC, AMD EPYC 9755, Intel Xeon).", "r²SCAN+rVV10 points of a first look at a cluster (first steps chosen on PET-OMat-S v1.0.0, corrected to them), in the DFT code, 6 runs (111 atoms): 138 to 338 s each on 8 vCPUs (AMD EPYC, AMD EPYC 9755, Intel Xeon).", "r²SCAN+rVV10 points that relax a cluster (first steps chosen on PET-OMat-S v1.0.0, corrected to them), in the DFT code, 4 runs (111 atoms): 254 to 916 s each on 8 vCPUs (Intel Xeon).", "r²SCAN+rVV10 points that relax a cluster (first steps chosen on PET-MAD-S v1.6.0, corrected to them), in the DFT code (111 atoms): 237 s on 8 vCPUs (Intel Xeon).", "r²SCAN+rVV10 points that relax a cluster, with the search for lower states (first steps chosen on PET-OMat-S v1.0.0, corrected to them), in the DFT code, 2 runs (111 atoms): 888 to 927 s each on 32 vCPUs (AMD EPYC).", "r²SCAN+rVV10 points that relax a cluster, with the search for lower states (first steps chosen on PET-MAD-S v1.6.0, corrected to them), in the DFT code, 2 runs (111 atoms): 1,451 to 2,547 s each on 32 vCPUs (Intel Xeon).", "r²SCAN+rVV10 points that relax a cluster, with the search for lower states, in the DFT code (111 atoms): 1,034 s on 32 vCPUs (AMD EPYC).", "RPBE points that relax a cluster, with the search for lower states (first steps chosen on PET-OMat-S v1.0.0, corrected to them), in the DFT code (111 atoms): 689 s on 32 vCPUs (AMD EPYC).", "PBEsol points that relax a cluster, with the search for lower states (first steps chosen on PET-OMat-S v1.0.0, corrected to them), in the DFT code (111 atoms): 462 s on 32 vCPUs (AMD EPYC).", "r²SCAN+rVV10 single points of a cluster lifted off its slab, with the search for lower states, in the DFT code, 2 runs (3 atoms): 55 to 59 s each on 8 vCPUs (AMD EPYC, Intel Xeon).", "RPBE points that relax a cluster, with the search for lower states, in the DFT code (111 atoms): 934 s on 32 vCPUs (AMD EPYC).", "PBEsol points that relax a cluster, with the search for lower states, in the DFT code (111 atoms): 548 s on 32 vCPUs (AMD EPYC)."]}